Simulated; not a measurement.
{"formula": "PdAuAl", "space_group": "P-62m", "property": "orbital make-up of the electronic states", "method": {"name": "r²SCAN, with Löwdin's projections of the states", "program": "our DFT code", "known_error": "In our tests on 61 crystals, our DFT code and VASP agreed within 0.05 eV on a centre and 1 point on a share nine times in ten, but another choice of orbitals often changes a share by 10 to 60% of itself, and typically moves a centre by 0.1 eV, or by 0.3 for an early metal's d and 0.7 for a metal's p."}, "notes": ["Our DFT code projects the states on free atoms' orbitals, made orthogonal by Löwdin's method, and our own script averages over energy, so counts and shares are approximate.", "A shell's centre is the mean energy of the middle 80% of its filled states, over all its element's atoms, and its marks are the means around their 10% and 90% points. Its count includes its share of the bonds, so a formally empty shell has one too.", "Energies are from the Fermi level, and states are counted down to −12 eV, or −17 for Al 3p. A shell may have gaps between its marks, so its centre is a mean and needn't be a level. Weight in a distant band can pull a mark far out, and the centre too.", "Densities of states are of both spins, and are converged to about 5%, except beside narrow peaks and in dips. Those at the Fermi level are averaged over about 0.1 eV, so beside a steep edge they take in its tail.", "The rest of the states lies in shells that aren't named, such as most elements' outer s, or in no orbital, as between the atoms. Most metals' empty p shells aren't projected on, so their neighbours' counts and shares take in part of that weight.", "These states are calculated without spin–orbit coupling, which would split Au 5d."], "values": {"filled_shells": {"Pd 4d": {"electrons_per_atom": 9.4, "centre_eV": -3.45, "lower_mark_eV": -5.9, "upper_mark_eV": -2.0}, "Au 5d": {"electrons_per_atom": 9.6, "centre_eV": -5.22, "lower_mark_eV": -6.7, "upper_mark_eV": -2.9}, "Al 3p": {"electrons_per_atom": 2.3, "centre_eV": -4.23, "lower_mark_eV": -7.6, "upper_mark_eV": -0.8}}, "states_at_the_fermi_level_per_eV_per_atom": 0.18, "mean_states_per_eV_per_atom_in_ranges_from_the_fermi_level": {"−1.5 to 0 eV": 0.32, "−0.3 to 0 eV": 0.19, "0 to 0.3 eV": 0.17, "0 to 1.5 eV": 0.22}, "shares_at_the_fermi_level_percent": {"Al 3p": 43, "Pd 4d": 19, "Au 5d": 9, "the rest": 28}, "states_at_the_fermi_level_per_eV_per_atom_of_its_element": {"Pd 4d": 0.1, "Au 5d": 0.048, "Al 3p": 0.23}}, "structure": {"cell": {"a": 7.018, "c": 3.252}, "sites": [["Pd", "3f", 0.2796, 0, 0], ["Au", "3g", 0.6189, 0, 0.5], ["Al", "1b", 0, 0, 0.5], ["Al", "2c", "1/3", "2/3", 0]], "relaxed_in": "r²SCAN", "starting_structure": "a guess, made by putting other elements into another crystal's structure, and relaxing or resizing it with learned potentials"}, "ground_state": {"method": "r²SCAN", "program": "our DFT code", "energy_above_hull_meV_per_atom": 0, "magnetic_order": "none"}, "notes_on_the_results": {"notes": ["Within 1.5 eV of the Fermi level the density of states, per eV and atom and averaged over about 0.1 eV, is highest (0.43) at −1.15 eV. Within 1.5 eV of the Fermi level it is lowest (0.12) at +0.65 eV.", "The remaining notes are on the crystal's structure and ground state.", "An estimate puts this formula's other structure higher. It rests on a stored DFT result in VASP's r²SCAN, shifted by a fit to the scale of our DFT code's r²SCAN. Only the shift depends on a structure that a learned potential relaxed."]}, "run_times": {"this_property": ["Our DFT code, r²SCAN single point with density of states (9 atoms, 396 k-points, 2,420-point k-mesh for the density of states): 57 s on 4 vCPUs (AMD EPYC)."]}}